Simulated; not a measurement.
{"property": "local vibrational modes of a defect", "host": "4H-SiC", "formula": "SiC", "defect": "Si on a site of C paired with an interstitial O", "symbol": "Si_C–O_i", "charge": "0", "space_group_of_the_host": "P6_3mc", "series": ["Local modes of an interstitial O paired with another defect, in 4H-SiC", "Local modes of Si_C–O_i in 4H-SiC, by charge", "Local modes of Si_C–O_i(0) across hosts"], "method": "Every value is calculated by DFT, and not measured, in the plane-wave PAW program VASP 6.6.1, and is in the meta-GGA r²SCAN unless it's under another method's name. The cell has 96 sites, on the lattice of r²SCAN in our DFT code, with one mean-value k-point, a cutoff of 500 eV and the PAW files C_GW_new, O_GW_new and Si. Each run began with a rough one in PBEsol. The form and spin that it starts from were the lowest at this charge in HSE06, in a search of many sites, shapes and spins in our DFT code, on an earlier build, in which this charge is stable for some Fermi levels. That leaves out states whose carrier spreads into the host's bands. Such a search misses a lower form in about 4% of cases. r²SCAN relaxed that start, and moved each light atom (O#1 and Si#2) by ±0.02 Å along three axes. The other force constants began as the perfect supercell's in r²SCAN, with guessed springs for new bonds. Those that a local mode needs were then calculated, by further moves along it, until at least 95% of it lay along calculated moves. That analysis is by our own code. To compare methods, the screened hybrid HSE06 and the GGAs PBEsol and RPBE were each set to relax the defect in that cell, and to move it there along the highest of those modes, up to three (only the highest of a degenerate set), allowing for a small change in their shape. All keep that one lattice. Each method's own would change its values. There is no dispersion term, spin–orbit coupling, temperature or zero-point expansion of the lattice.", "lab_check": "For modes of heavier atoms, r²SCAN passed a check against 45 measured lines in semiconductors, with none in an oxide. It found no mode for one. Its harmonic values of the rest were 2.0% off on average and 9% at worst, and its changes between defects in one host were 8% off, with the right sign in 269 of the 270 that were over 3%. HSE06 was about 2% off, and PBEsol and RPBE 3 to 4% too low. Over both H and heavier atoms, 45 isotope shifts were 4.6% off. Most of the measured lines were read in abstracts, reviews and tables, and no mode in a gap of the host's bands was among them.", "known_error": "In 95 defects in oxides, nitrides and other crystals with wide gaps, a cell of about twice this size changed local modes by 0.5% on average and 2.6% at most, but for one that relaxed otherwise. A 2×2×2 k-mesh changed those of about 120 defects by 0.2% on average and 3% at most. Harder PAW files at 950 eV changed 115 defects' modes by 0.5% on average and 7% at most. Moving every atom changed three defects' by at most 0.2%. A mode near a band's edge can count as local in one cell and not in another, and one can be missed if it's weakly localised, above all in a gap, or if it lies mostly on a displaced neighbour. Under 1,000 cm⁻¹ HSE06's values, which come from its forces, are now and then rough. ", "definitions": "A local mode here lies outside the perfect crystal's phonon bands (over 1% above their top, or in a gap and 2.5% clear of them), and has at least 30% of its kinetic energy on the light atoms and their neighbours. The defect's other atoms may have modes of their own, which are given apart, and only where they were calculated and lie over 2% above the bands. The point group is that of the atoms within about 3 Å of the defect, to 0.05 Å. Modes that it makes degenerate are given as one, at their mean, since the cell's shape and its k-points can split them, and can lower the point group too. Wavenumbers are harmonic unless they're called anharmonic, and are for each element's commonest isotope. Whether a mode shows in infrared absorption or Raman scattering isn't calculated. A light atom's force constants and own wavenumbers are with every other atom held, along its three principal axes, and aren't lines of a spectrum. Its quartiles are those of the wavenumbers among which its kinetic energy along that axis is shared once all atoms move. Inside the host's bands these are rough, since they rest mostly on the perfect crystal's force constants, and are no sharp lines. A small v is a vacancy.", "notes": ["As r²SCAN relaxed it, a distance about the light atoms changed by 0.28 Å, so this may not be the searched form."], "structure_in_r²SCAN": {"shape": "One O lies between the sites, with 3 Si at 1.58 to 2.08 Å. One Si lies 0.48 Å from a 4-fold site of C, with 1 O at 1.62 Å and 3 Si at 2.11 to 2.14 Å. Those two atoms are 1.62 Å apart.", "point_group": "C1", "atoms_Å": {"O#1": "0.000 0.000 0.000", "Si#2": "-1.020 0.415 -1.183", "Si#3": "1.296 -0.901 -0.137", "Si#4": "-0.545 0.162 2.001", "Si#5": "-0.598 0.169 -3.232", "Si#6": "-2.522 -0.819 -0.310", "Si#7": "-0.734 2.350 -0.316"}, "largest_force_left_eV/Å": 0.004}, "electrons_in_r²SCAN": {"net_spin_μB": 0, "least_gap_within_one_spin_at_the_k_point_eV": 2.18, "energies_of_other_net_spins_above_it_unrelaxed_eV": {"2 μB": 2.17}}, "top_of_the_host's_phonon_bands_in_r²SCAN": "956 cm⁻¹, from the force constants of a perfect cell of 160 sites. Those lack the long-range field of the longest longitudinal optical waves, which may lie higher, or in a gap. Without that field a gap among the optical bands can also close, and a mode in it then isn't listed.", "local_modes": [{"r²SCAN_wavenumber_cm⁻¹": 1213, "degeneracy": 1, "lies": "27% above the host's phonon bands", "motion": "O#1 moves to and fro between Si#3 and Si#2, lengthening one distance as it shortens the other: an asymmetric stretch.", "shares_of_its_kinetic_energy": {"O#1": 0.75, "Si#3": 0.1, "Si#2": 0.08}, "moves_for_a_longest_of_1": {"O#1": "-0.81 0.47 -0.36", "Si#2": "0.15 -0.05 0.20", "Si#3": "0.23 -0.16 -0.05"}, "changes_of_bonds_with_those_moves": {"O#1–Si#3": 1.18, "O#1–Si#2": -1.14, "O#1–Si#4": 0.1, "Si#2–Si#5": 0.19}, "direction_of_O#1's_move": "69° from the c axis", "isotopes_in_r²SCAN": [{"change": "¹⁸O in place of ¹⁶O at O#1", "wavenumber_cm⁻¹": 1162, "shift_cm⁻¹": -51.5}, {"change": "³⁰Si in place of ²⁸Si at Si#2", "wavenumber_cm⁻¹": 1210, "shift_cm⁻¹": -3.2}, {"change": "³⁰Si in place of ²⁸Si at Si#3", "wavenumber_cm⁻¹": 1209, "shift_cm⁻¹": -4.2}], "by_method_cm⁻¹": {"r²SCAN": 1213, "HSE06": 1219, "PBEsol": 1144, "RPBE": 1151}, "methods'_range_as_%_of_their_mean": 6.3}, {"r²SCAN_wavenumber_cm⁻¹": 700, "degeneracy": 1, "lies": "in the gap between the host's phonon bands, from 627 to 740 cm⁻¹", "motion": "Si#2 moves to and fro between Si#6 and Si#7, lengthening one distance as it shortens the other: an asymmetric stretch.", "shares_of_its_kinetic_energy": {"Si#2": 0.45, "Si#6": 0.25, "Si#7": 0.12}, "moves_for_a_longest_of_1": {"O#1": "0.01 0.01 -0.10", "Si#2": "0.63 0.75 -0.19", "Si#3": "-0.05 0.06 0.01", "Si#5": "-0.07 -0.01 0.18", "Si#6": "-0.51 -0.42 0.33", "Si#7": "-0.08 -0.46 -0.20"}, "changes_of_bonds_with_those_moves": {"O#1–Si#2": -0.13, "Si#2–Si#5": -0.41, "Si#2–Si#6": 1.7, "Si#2–Si#7": -1.2}, "direction_of_Si#2's_move": "79° from the c axis", "isotopes_in_r²SCAN": [{"change": "³⁰Si in place of ²⁸Si at Si#2", "wavenumber_cm⁻¹": 689, "shift_cm⁻¹": -10.6}, {"change": "³⁰Si in place of ²⁸Si at Si#6", "wavenumber_cm⁻¹": 694, "shift_cm⁻¹": -5.7}], "by_method_cm⁻¹": {"r²SCAN": 700, "HSE06": 700, "PBEsol": 676, "RPBE": 685}, "methods'_range_as_%_of_their_mean": 3.5}, {"r²SCAN_wavenumber_cm⁻¹": 672, "degeneracy": 1, "lies": "in the gap between the host's phonon bands, from 627 to 740 cm⁻¹", "motion": "Si#2 moves to and fro between Si#5 and Si#7, lengthening one distance as it shortens the other: an asymmetric stretch.", "shares_of_its_kinetic_energy": {"Si#2": 0.32, "Si#5": 0.14, "Si#7": 0.13, "O#1": 0.1, "Si#3": 0.09}, "moves_for_a_longest_of_1": {"O#1": "-0.14 -0.09 -0.71", "Si#2": "0.57 -0.71 -0.41", "Si#3": "-0.43 0.29 -0.01", "Si#4": "0.03 0.02 -0.13", "Si#5": "-0.14 0.10 0.64", "Si#6": "-0.07 -0.04 0.13", "Si#7": "0.08 0.53 0.35"}, "changes_of_bonds_with_those_moves": {"O#1–Si#3": -0.51, "O#1–Si#2": -0.82, "O#1–Si#4": 0.52, "Si#2–Si#5": -1.26, "Si#2–Si#6": 0.29, "Si#2–Si#7": 1.37}, "direction_of_Si#2's_move": "66° from the c axis", "isotopes_in_r²SCAN": [{"change": "¹⁸O in place of ¹⁶O at O#1", "wavenumber_cm⁻¹": 668, "shift_cm⁻¹": -3.9}, {"change": "³⁰Si in place of ²⁸Si at Si#2", "wavenumber_cm⁻¹": 665, "shift_cm⁻¹": -7.2}], "by_method_cm⁻¹": {"r²SCAN": 672, "HSE06": 674, "PBEsol": 643, "RPBE": 648}, "methods'_range_as_%_of_their_mean": 4.7}], "modes_above_the_bands_on_the_defect's_other_atoms": [{"r²SCAN_wavenumber_cm⁻¹": 1009, "atom_with_the_largest_share": "C (74%), 2.2 Å from the nearest light atom, with Si at 1.79 Å, Si at 1.80 Å, Si at 1.89 Å, Si at 1.96 Å and O at 2.23 Å"}], "light_atoms_in_r²SCAN": [{"atom": "O#1", "neighbours_Å": {"Si#3": 1.584, "Si#2": 1.616, "Si#4": 2.08}, "principal_axes": [{"axis": "-0.81 0.47 -0.35", "force_constant_eV/Å²": 68.1, "own_wavenumber_cm⁻¹": 1076, "quartiles_cm⁻¹": [1210, 1210, 1210]}, {"axis": "-0.23 0.30 0.93", "force_constant_eV/Å²": 16.9, "own_wavenumber_cm⁻¹": 535, "quartiles_cm⁻¹": [300, 380, 670]}, {"axis": "0.54 0.83 -0.13", "force_constant_eV/Å²": 1.84, "own_wavenumber_cm⁻¹": 177, "quartiles_cm⁻¹": [40, 40, 40]}]}, {"atom": "Si#2", "neighbours_Å": {"O#1": 1.616, "Si#5": 2.107, "Si#6": 2.131, "Si#7": 2.139}, "principal_axes": [{"axis": "0.32 -0.02 0.95", "force_constant_eV/Å²": 44.5, "own_wavenumber_cm⁻¹": 658, "quartiles_cm⁻¹": [210, 730, 820]}, {"axis": "0.60 0.77 -0.19", "force_constant_eV/Å²": 29.9, "own_wavenumber_cm⁻¹": 539, "quartiles_cm⁻¹": [220, 670, 700]}, {"axis": "0.73 -0.63 -0.26", "force_constant_eV/Å²": 24.5, "own_wavenumber_cm⁻¹": 488, "quartiles_cm⁻¹": [220, 350, 670]}]}], "bonds_by_method_Å": {"mean from O#1 to Si#3 and Si#2": {"r²SCAN": 1.6, "HSE06": 1.6, "PBEsol": 1.621, "RPBE": 1.62}, "Si#2–O#1": {"r²SCAN": 1.616, "HSE06": 1.616, "PBEsol": 1.637, "RPBE": 1.636}}, "host_crystal": {"primitive_cell_Å": ["3.0779 0.0000 0.0000", "-1.5390 2.6655 0.0000", "0.0000 0.0000 10.0772"], "supercell_matrices": {"96 sites": [[4, 2, 0], [-2, 2, 0], [1, 2, 1]]}}, "run_times": ["r²SCAN relaxation, force constants and local modes, in VASP, in the small cell (97 atoms): 2,740 s on 16 vCPUs (AMD EPYC).", "HSE06 relaxation and displacements, in VASP, in the small cell (97 atoms): 1,260 s on 32 vCPUs (AMD EPYC).", "PBEsol relaxation and displacements, in VASP, in the small cell (97 atoms): 489 s on 16 vCPUs (Intel Xeon).", "RPBE relaxation and displacements, in VASP, in the small cell (97 atoms): 708 s on 16 vCPUs (AMD EPYC).", "r²SCAN single point at another spin, in VASP, in the small cell (97 atoms): 118 s on 16 vCPUs (AMD EPYC)."]}